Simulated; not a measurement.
{"material": "6H SiC(0001)B on I4₁/a SrAu₂O₄(100)", "family": "junctions of semiconductors and insulators", "design": {"substrate": "SrAu2O4", "film": "SiC 6H", "fit": 1}, "method": "One abrupt interface between two stoichiometric slabs in vacuum, at 0 K, with the film strained to the substrate. Indices are on the axes of each space group's standard setting. Each crystal was relaxed beforehand in r²SCAN+rVV10 in VASP. The learned potential PET-MAD ranked its faces and endings, and with D3 chose the arrangement, and but for magnetic metals and some other magnets set the film's thinning and inner displacements and each slab's far face, which DFT holds as they are. r²SCAN+rVV10 in our DFT code (PAW, 480 eV, dipole correction) relaxed up to 6 Å on each side of the interface, and the same atoms of each slab alone, for up to three pairs of endings. The values are those of the pair whose joined cell has the lowest energy in that DFT, once their unlike far faces are allowed for. The joined cells have the same atoms, and what one far face costs more than another is taken from single points of the same method, on slabs as wide as one repeat of the ending, which have those far faces, as the potential relaxed them, under the same top. Band edges are those of the unstrained bulk crystals in HSE06, plus any spin–orbit shift, lined up by the atoms' potentials in each slab's middle, and followed to the interface along any field there. The spin–orbit shifts of SrAu₂O₄ are from r²SCAN in VASP.", "check_against_measurements": {"summary": "The valence offsets were compared with published measurements on 103 pairs, whatever face was measured, and the conduction offsets on 40, many of them derived from measured gaps. They were 0.91 and 0.93 eV off (root mean square). Half of the valence offsets were within 0.38 eV, but 19 missed by over 1 eV, and the worst by 3.9 eV. Sorted afterwards, those with a face that is said to be made neutral by a partly filled plane, or with a warning of a field, did no better than predicting no change, and those with a gap of over 6 eV were about 1.2 eV off. The work and the dipole are unchecked. About a fifth of the library was added after this comparison: most of its magnets, ordered alloys and semimetals, every crystal of over 24 atoms, and those with Pr, Nd or a noble gas.", "properties": {"valence offset": {"bar": "missed, with a mean error in a change of 0.92 eV, against a bar of 0.35 and 1.76 for predicting no change", "least_change_taken_as_resolved": "0.95 eV"}, "conduction offset": {"bar": "missed, with a mean error in a change of 0.70 eV, against a bar of 0.35 and 1.42 for predicting no change", "least_change_taken_as_resolved": "0.95 eV"}}}, "known_limit": "Our DFT code often warns that a k-mesh, which is shifted off Γ, lacks the crystal's symmetry. For 107 bulk crystals with that warning, the HSE06 gaps were within 0.1 eV of VASP's. Its effect on the slabs is untested.", "warnings": ["Nothing tests how far the two crystals would react in time, or whether this interface could be grown. Other faces, endings or oxygen contents can give very different values."], "caution": "Some of these results are doubtful; see the notes after them.", "substrate": {"formula": "SrAu2O4", "space_group": "I4_1/a", "lattice_lengths_A": [6.176, 6.176, 10.201], "face": "(100)", "cells_in_the_ending": 1, "outer_planes_before_relaxing": "AuO, O at 0.4 Å, O₂ at 0.8 Å, Sr₂Au₂ at 1.7 Å (the cut goes through a plane of Au₂O₂, and leaves it partly filled, with AuO)", "on_the_relaxed_bare_face": "each element's outermost atom lies at a depth of 0.0 Å for O, 0.3 Å for Au and 1.7 Å for Sr", "hse06_gap_eV": 3.13, "r2scan_rvv10_gap_without_spin_orbit_coupling_eV": 1.93, "spin_orbit_coupling_included": true, "bare_ionisation_energy_eV": null, "bare_electron_affinity_eV": null}, "film": {"formula": "SiC", "space_group": "P6_3mc (6H)", "lattice_lengths_A": [3.074, 3.074, 15.086], "face": "(0001)B", "cells_in_the_ending": 4, "outer_planes_before_relaxing": "Si, C₄ at 1.9 Å, Si₄ at 2.5 Å", "on_the_relaxed_bare_face": "each element's outermost atom lies at a depth of 0.0 Å for Si and 0.9 Å for C", "note": "The lattice lengths are the unstrained crystal's, and the bare levels the strained film's.", "hse06_gap_eV": 2.91, "r2scan_rvv10_gap_without_spin_orbit_coupling_eV": 2.36, "spin_orbit_coupling_included": false, "bare_ionisation_energy_eV": 5.53, "bare_electron_affinity_eV": 2.61}, "fit": "8 cells of SiC(0001)B on 1 of SrAu₂O₄(100), with [11-20] along [010], in 63.0 Å² and 228 atoms; the film is strained by +0.4% and −4.2% in the plane and +0.5% along its normal", "values": {"valence_offset_eV": 1.02, "conduction_offset_eV": 0.81, "work_of_separation_J_per_m2": 3.23, "shortest_distance_across_A": 1.58, "interface_dipole_eV": null, "alignment": "staggered (type II), with the lower conduction edge in SrAu₂O₄ and the higher valence edge in SiC"}, "standard_errors": {"valence_offset_eV": 0.13, "conduction_offset_eV": 0.13, "interface_dipole_eV": null}, "definitions": {"valence_offset_eV": "The film's valence edge less the substrate's.", "conduction_offset_eV": "The film's conduction edge less the substrate's.", "work_of_separation_J_per_m2": "The energy to part the interface into two relaxed slabs, with the film still strained.", "shortest_distance_across_A": "The shortest distance between an atom of the substrate and one of the film.", "interface_dipole_eV": "How far joining raises the film's levels against the substrate's, from where a common vacuum level puts them.", "standard_errors": "Rough allowances for tied endings, a field in a slab, charge in r²SCAN's bands or a semimetal's gap on the k-mesh. They aren't statistical, and leave out the method's own error."}, "search": ["the learned potential PET-MAD, with D3's dispersion, relaxed 48 placings of 3 pairs of endings, and has a work of separation of 3.37 J/m² for this one", "SrAu₂O₄ ends, before relaxing and in one cell of its face, in AuO, O at 0.4 Å, O₂ at 0.8 Å, Sr₂Au₂ at 1.7 Å (the cut goes through a plane of Au₂O₂, and leaves it partly filled, with AuO)", "SiC(0001)B is made neutral by a partly filled outer plane, and ends, before relaxing and in 4 cells of its face, in Si, C₄ at 1.9 Å, Si₄ at 2.5 Å"], "other_endings": null, "bonding": "shortest distance across 1.58 Å (Si–O, the film's atom first); contacts within 1.17 times their covalent radii and 0.7 Å of both atoms' shortest: Si–O 4.8 per nm² at 1.58–1.65 Å, C–Au 3.2 per nm² at 2.18–2.19 Å, Si–Au 1.6 per nm² at 2.52 Å", "structure": {"cell_A": [[6.176, 0.0, 0.0], [0.0, 10.201, 0.0], [0.0, 0.0, 56.0]], "symbols": "O Au O O O Sr Sr Au Au O O O O Au Au O O O O Sr Sr Au Au O O O O Au Au O O O O Sr Sr Au Au O O O O Au Au O O O O Sr Sr Au Au O O O O Au Au O O O O Sr Sr Au Au O O O O Au Au O O O O Sr Sr Au Au O O O Au O Si Si Si C C C C Si Si Si Si C C C C Si Si Si Si C C C C Si Si Si Si C C C C Si Si Si Si C C C C Si Si Si Si C C C C Si Si Si Si C C C C Si Si Si Si C C C C Si Si Si Si C C C C Si Si Si Si C C C C Si Si Si Si C C C C Si Si Si Si C C C C Si Si Si Si C C C C Si Si Si Si C C C C Si Si Si Si C C C C Si Si Si Si C C C C Si Si Si Si C C C C Si Si Si Si C C C C Si", "substrate_atoms": 84, "positions_from_the_learned_potential_A": [[0.91, 8.0, 7.24], [6.03, 6.37, 7.48], [5.31, 4.56, 7.68], [4.33, 7.29, 7.89], [1.25, 0.52, 8.23], [6.11, 2.44, 8.85], [3.26, 5.22, 8.93], [1.55, 8.92, 8.89], [4.58, 8.95, 8.93], [4.75, 0.52, 9.81], [1.83, 7.11, 9.8], [1.0, 4.58, 10.18], [3.99, 3.06, 10.2], [3.02, 1.29, 10.41], [0.08, 6.35, 10.43], [5.34, 8.12, 10.68], [2.16, 9.7, 10.65], [1.28, 2.07, 11.03], [4.49, 5.6, 11.06], [3.09, 7.67, 11.97], [0.0, 0.02, 11.95], [4.64, 3.82, 11.96], [1.55, 3.82, 11.96], [1.75, 5.6, 12.89], [4.84, 2.05, 12.89], [4.01, 9.7, 13.3], [0.92, 8.15, 13.3], [0.0, 6.38, 13.51], [3.09, 1.28, 13.51], [2.17, 3.05, 13.71], [5.25, 4.6, 13.71], [4.43, 7.15, 14.13], [1.34, 0.5, 14.13], [0.0, 2.55, 15.05], [3.09, 5.1, 15.05], [1.54, 8.93, 15.05], [4.63, 8.93, 15.05], [4.84, 0.5, 15.97], [1.75, 7.15, 15.97], [0.92, 4.6, 16.39], [4.01, 3.05, 16.39], [3.09, 1.28, 16.59], [0.0, 6.38, 16.59], [5.25, 8.15, 16.8], [2.17, 9.7, 16.8], [1.34, 2.05, 17.22], [4.43, 5.6, 17.22], [3.09, 7.65, 18.14], [0.0, 0.0, 18.14], [4.63, 3.83, 18.14], [1.54, 3.83, 18.14], [1.75, 5.6, 19.06], [4.84, 2.05, 19.06], [4.01, 9.7, 19.48], [0.92, 8.15, 19.48], [0.0, 6.38, 19.68], [3.09, 1.28, 19.68], [2.17, 3.05, 19.89], [5.25, 4.6, 19.89], [4.42, 7.14, 20.31], [1.34, 0.48, 20.3], [6.16, 2.58, 21.19], [3.1, 5.09, 21.23], [1.55, 8.92, 21.23], [4.61, 8.91, 21.23], [4.85, 0.49, 22.12], [1.69, 7.15, 22.17], [0.9, 4.65, 22.54], [3.95, 3.04, 22.43], [3.11, 1.29, 22.73], [6.12, 6.39, 22.84], [5.14, 8.14, 23.03], [2.24, 9.68, 22.98], [1.35, 2.06, 23.3], [4.42, 5.62, 23.55], [2.91, 7.49, 24.29], [0.12, 0.04, 24.13], [4.69, 3.77, 24.38], [1.52, 3.8, 24.26], [1.9, 5.48, 25.46], [4.91, 1.87, 24.96], [0.82, 8.35, 25.53], [4.29, 0.97, 26.6], [2.04, 3.04, 26.08], [3.67, 8.1, 48.76], [2.16, 0.37, 48.75], [0.65, 8.1, 48.76], [2.16, 7.24, 48.45], [3.71, 9.82, 48.45], [5.25, 7.25, 48.47], [0.62, 9.82, 48.45], [2.16, 7.27, 46.56], [3.71, 9.83, 46.57], [5.25, 7.28, 46.48], [0.61, 9.83, 46.57], [0.61, 1.35, 45.92], [5.25, 9.01, 45.92], [3.71, 1.35, 45.92], [2.16, 9.01, 45.91], [0.62, 1.34, 44.02], [5.25, 8.99, 44.02], [3.71, 1.34, 44.02], [2.16, 8.99, 44.02], [2.16, 7.26, 43.37], [3.71, 9.82, 43.37], [5.25, 7.26, 43.37], [0.62, 9.82, 43.37], [2.16, 7.26, 41.49], [3.7, 9.81, 41.49], [5.25, 7.26, 41.49], [0.62, 9.81, 41.49], [5.25, 0.43, 40.85], [3.7, 8.08, 40.85], [2.16, 0.43, 40.85], [0.62, 8.08, 40.85], [5.25, 0.42, 38.97], [3.7, 8.08, 38.97], [2.16, 0.42, 38.97], [0.62, 8.08, 38.97], [0.62, 1.25, 38.33], [5.25, 8.9, 38.33], [3.7, 1.25, 38.33], [2.16, 8.9, 38.33], [0.62, 1.26, 36.44], [5.25, 8.91, 36.44], [3.7, 1.26, 36.44], [2.16, 8.91, 36.44], [5.25, 0.44, 35.8], [3.7, 8.09, 35.8], [2.16, 0.44, 35.8], [0.62, 8.09, 35.8], [5.25, 0.45, 33.92], [3.71, 8.1, 33.92], [2.16, 0.45, 33.92], [0.62, 8.1, 33.92], [2.16, 7.27, 33.27], [3.71, 9.82, 33.27], [5.25, 7.27, 33.27], [0.62, 9.82, 33.27], [2.18, 7.29, 31.36], [3.71, 9.84, 31.43], [5.24, 7.28, 31.37], [0.62, 9.84, 31.39], [0.6, 1.35, 30.74], [5.25, 9.02, 30.8], [3.7, 1.37, 30.88], [2.18, 9.03, 30.78], [0.6, 1.28, 28.75], [5.23, 9.02, 28.92], [3.66, 1.35, 29.04], [2.23, 9.06, 28.89], [2.07, 7.36, 28.17], [3.75, 9.9, 28.29], [5.37, 7.33, 28.16], [0.63, 9.73, 28.24], [0.66, 8.2, 27.09], [0.59, 3.0, 48.76], [5.25, 5.47, 48.75], [3.73, 3.0, 48.76], [5.25, 2.14, 48.45], [0.62, 4.72, 48.45], [2.16, 2.15, 48.47], [3.71, 4.71, 48.45], [5.25, 2.17, 46.56], [0.63, 4.73, 46.57], [2.16, 2.18, 46.48], [3.7, 4.73, 46.57], [3.7, 6.45, 45.92], [2.16, 3.91, 45.92], [0.62, 6.45, 45.92], [5.25, 3.91, 45.91], [3.71, 6.44, 44.02], [2.16, 3.89, 44.02], [0.62, 6.44, 44.02], [5.25, 3.89, 44.02], [5.25, 2.16, 43.37], [0.62, 4.71, 43.37], [2.16, 2.16, 43.37], [3.71, 4.71, 43.37], [5.25, 2.16, 41.49], [0.62, 4.71, 41.49], [2.16, 2.16, 41.49], [3.7, 4.71, 41.49], [2.16, 5.53, 40.85], [0.62, 2.98, 40.85], [5.25, 5.53, 40.85], [3.7, 2.98, 40.85], [2.16, 5.52, 38.97], [0.62, 2.97, 38.97], [5.25, 5.52, 38.97], [3.7, 2.97, 38.97], [3.7, 6.35, 38.33], [2.16, 3.8, 38.33], [0.62, 6.35, 38.33], [5.25, 3.8, 38.33], [3.7, 6.36, 36.44], [2.16, 3.81, 36.44], [0.62, 6.36, 36.44], [5.25, 3.81, 36.44], [2.16, 5.54, 35.8], [0.62, 2.99, 35.8], [5.25, 5.54, 35.8], [3.7, 2.99, 35.8], [2.16, 5.55, 33.92], [0.62, 3.0, 33.92], [5.25, 5.55, 33.92], [3.71, 3.0, 33.92], [5.25, 2.17, 33.27], [0.62, 4.72, 33.27], [2.16, 2.17, 33.27], [3.71, 4.72, 33.27], [5.26, 2.21, 31.37], [0.59, 4.74, 31.39], [2.14, 2.17, 31.42], [3.73, 4.77, 31.36], [3.71, 6.48, 30.64], [2.16, 3.93, 30.87], [0.62, 6.46, 30.77], [5.24, 3.92, 30.64], [3.7, 6.51, 28.59], [2.14, 3.87, 29.06], [0.64, 6.4, 28.88], [5.21, 3.92, 28.55], [5.18, 2.1, 28.29], [0.72, 4.7, 28.17], [2.14, 2.16, 28.53], [3.54, 4.73, 28.09], [2.07, 4.53, 26.78]], "relaxed_positions_A": [[0.91, 8.0, 7.24], [6.03, 6.37, 7.48], [5.31, 4.56, 7.68], [4.33, 7.29, 7.89], [1.25, 0.52, 8.23], [6.11, 2.44, 8.85], [3.26, 5.22, 8.93], [1.55, 8.92, 8.89], [4.58, 8.95, 8.93], [4.75, 0.52, 9.81], [1.83, 7.11, 9.8], [1.0, 4.58, 10.18], [3.99, 3.06, 10.2], [3.02, 1.29, 10.41], [0.08, 6.35, 10.43], [5.34, 8.12, 10.68], [2.16, 9.7, 10.65], [1.28, 2.07, 11.03], [4.49, 5.6, 11.06], [3.09, 7.67, 11.97], [0.0, 0.02, 11.95], [4.64, 3.82, 11.96], [1.55, 3.82, 11.96], [1.75, 5.6, 12.89], [4.84, 2.05, 12.89], [4.01, 9.7, 13.3], [0.92, 8.15, 13.3], [0.0, 6.38, 13.51], [3.09, 1.28, 13.51], [2.17, 3.05, 13.71], [5.25, 4.6, 13.71], [4.43, 7.15, 14.13], [1.34, 0.5, 14.13], [0.0, 2.55, 15.05], [3.09, 5.1, 15.05], [1.54, 8.93, 15.05], [4.63, 8.93, 15.05], [4.84, 0.5, 15.97], [1.75, 7.15, 15.97], [0.92, 4.6, 16.39], [4.01, 3.05, 16.39], [3.09, 1.28, 16.59], [0.0, 6.38, 16.59], [5.25, 8.15, 16.8], [2.17, 9.7, 16.8], [1.34, 2.05, 17.22], [4.43, 5.6, 17.22], [3.09, 7.65, 18.14], [0.0, 0.0, 18.14], [4.63, 3.83, 18.14], [1.54, 3.83, 18.14], [1.75, 5.6, 19.06], [4.84, 2.05, 19.06], [4.01, 9.7, 19.48], [0.92, 8.15, 19.48], [0.0, 6.38, 19.68], [3.09, 1.28, 19.68], [2.17, 3.05, 19.89], [5.25, 4.6, 19.89], [4.43, 7.15, 20.31], [1.35, 0.49, 20.3], [6.15, 2.58, 21.19], [3.09, 5.1, 21.23], [1.55, 8.92, 21.23], [4.62, 8.92, 21.23], [4.85, 0.49, 22.12], [1.7, 7.15, 22.17], [0.9, 4.65, 22.52], [3.94, 3.02, 22.38], [3.11, 1.28, 22.71], [6.12, 6.39, 22.83], [5.16, 8.15, 23.02], [2.23, 9.67, 22.98], [1.36, 2.07, 23.29], [4.42, 5.62, 23.52], [2.95, 7.51, 24.3], [0.12, 0.06, 24.13], [4.67, 3.79, 24.35], [1.54, 3.81, 24.24], [1.9, 5.49, 25.41], [5.01, 1.97, 25.06], [0.83, 8.36, 25.5], [4.26, 1.03, 26.61], [2.1, 3.06, 26.04], [3.67, 8.1, 48.74], [2.16, 0.38, 48.73], [0.64, 8.1, 48.74], [2.15, 7.25, 48.43], [3.7, 9.82, 48.43], [5.24, 7.25, 48.46], [0.61, 9.82, 48.43], [2.15, 7.28, 46.54], [3.71, 9.84, 46.55], [5.24, 7.29, 46.46], [0.6, 9.84, 46.55], [0.61, 1.36, 45.9], [5.24, 9.02, 45.9], [3.7, 1.36, 45.9], [2.16, 9.01, 45.89], [0.61, 1.35, 44.0], [5.24, 9.0, 44.0], [3.7, 1.35, 44.0], [2.16, 9.0, 44.0], [2.16, 7.27, 43.35], [3.7, 9.82, 43.35], [5.24, 7.27, 43.35], [0.61, 9.82, 43.35], [2.15, 7.26, 41.47], [3.7, 9.81, 41.47], [5.24, 7.26, 41.47], [0.61, 9.81, 41.47], [5.24, 0.44, 40.83], [3.7, 8.09, 40.83], [2.15, 0.44, 40.83], [0.61, 8.09, 40.83], [5.24, 0.43, 38.95], [3.7, 8.08, 38.95], [2.15, 0.43, 38.95], [0.61, 8.08, 38.95], [0.61, 1.25, 38.31], [5.24, 8.9, 38.31], [3.7, 1.25, 38.31], [2.15, 8.9, 38.31], [0.61, 1.27, 36.42], [5.24, 8.92, 36.42], [3.7, 1.27, 36.42], [2.15, 8.92, 36.42], [5.24, 0.44, 35.78], [3.7, 8.09, 35.78], [2.15, 0.44, 35.78], [0.61, 8.09, 35.78], [5.24, 0.45, 33.9], [3.7, 8.1, 33.9], [2.16, 0.45, 33.9], [0.61, 8.1, 33.9], [2.16, 7.28, 33.25], [3.7, 9.83, 33.25], [5.24, 7.28, 33.25], [0.61, 9.83, 33.25], [2.17, 7.29, 31.34], [3.71, 9.83, 31.41], [5.23, 7.29, 31.35], [0.61, 9.84, 31.37], [0.6, 1.35, 30.72], [5.24, 9.02, 30.76], [3.7, 1.37, 30.87], [2.18, 9.03, 30.75], [0.59, 1.26, 28.74], [5.22, 9.01, 28.89], [3.66, 1.33, 29.04], [2.2, 9.05, 28.86], [2.06, 7.36, 28.14], [3.74, 9.89, 28.25], [5.35, 7.32, 28.11], [0.61, 9.73, 28.19], [0.65, 8.18, 27.06], [0.58, 3.0, 48.74], [5.24, 5.48, 48.73], [3.73, 3.0, 48.74], [5.24, 2.15, 48.43], [0.61, 4.72, 48.43], [2.15, 2.15, 48.46], [3.7, 4.72, 48.43], [5.24, 2.18, 46.54], [0.62, 4.74, 46.55], [2.15, 2.18, 46.46], [3.69, 4.74, 46.55], [3.69, 6.46, 45.9], [2.15, 3.92, 45.9], [0.61, 6.46, 45.9], [5.24, 3.91, 45.89], [3.7, 6.45, 44.0], [2.16, 3.9, 44.0], [0.61, 6.45, 44.0], [5.24, 3.9, 44.0], [5.24, 2.17, 43.35], [0.61, 4.72, 43.35], [2.16, 2.17, 43.35], [3.7, 4.72, 43.35], [5.24, 2.16, 41.47], [0.61, 4.71, 41.47], [2.15, 2.16, 41.47], [3.7, 4.71, 41.47], [2.15, 5.54, 40.83], [0.61, 2.99, 40.83], [5.24, 5.54, 40.83], [3.7, 2.99, 40.83], [2.15, 5.53, 38.95], [0.61, 2.98, 38.95], [5.24, 5.53, 38.95], [3.7, 2.98, 38.95], [3.7, 6.35, 38.31], [2.15, 3.8, 38.31], [0.61, 6.35, 38.31], [5.24, 3.8, 38.31], [3.7, 6.37, 36.42], [2.15, 3.82, 36.42], [0.61, 6.37, 36.42], [5.24, 3.82, 36.42], [2.15, 5.54, 35.78], [0.61, 2.99, 35.78], [5.24, 5.54, 35.78], [3.7, 2.99, 35.78], [2.16, 5.55, 33.9], [0.61, 3.0, 33.9], [5.24, 5.55, 33.9], [3.7, 3.0, 33.9], [5.24, 2.18, 33.25], [0.61, 4.73, 33.25], [2.16, 2.18, 33.25], [3.7, 4.73, 33.25], [5.25, 2.21, 31.36], [0.58, 4.75, 31.36], [2.13, 2.18, 31.4], [3.72, 4.77, 31.33], [3.7, 6.48, 30.61], [2.15, 3.93, 30.85], [0.61, 6.46, 30.74], [5.24, 3.92, 30.61], [3.68, 6.5, 28.58], [2.13, 3.87, 29.03], [0.63, 6.4, 28.86], [5.21, 3.92, 28.54], [5.17, 2.09, 28.29], [0.71, 4.7, 28.13], [2.14, 2.15, 28.52], [3.54, 4.72, 28.06], [2.09, 4.55, 26.75]], "largest_force_eV_per_A": 0.058}, "notes_on_the_results": {"warnings": ["The slab of SrAu₂O₄ carries a field, by which its levels are put 0.13 eV lower at the interface than in its middle. The values are less sure for that.", "Alone, the slab of SrAu₂O₄ has states deep in its gap, as a face that isn't fully reconstructed does. Its bare levels, the dipole and the work may therefore be far from a real surface's, and so may the line-up where the crystals hardly bond.", "The slab of SiC carries a field, by which its levels are put 0.87 eV higher at the interface than in its middle. The values are less sure for that.", "Alone, the slab of SiC has states deep in its gap, as a face that isn't fully reconstructed does. Its bare levels, the dipole and the work may therefore be far from a real surface's, and so may the line-up where the crystals hardly bond.", "The joined cell has next to no gap in r²SCAN, so the offsets depend on how the states there are filled.", "The joined cell has rearranged, moving an atom of O in SrAu₂O₄ by 3.3 Å and an atom of Si in SiC by 1.8 Å, and another search could end elsewhere.", "The crystals have begun to react or mix, and the values include that. These atoms have lost at least half of their shortest bonds to their own crystal, and are bonded to the other: 2 O of SrAu₂O₄ (from Au to Si) and 1 Au of SrAu₂O₄ (from O to C).", "Alone, the slab of SiC has rearranged, moving an atom of Si by 2.0 Å. Its bare levels are that slab's, and the work is measured against it.", "The comparison with measurements ranked the pairs of endings by their works of separation less the learned potential's costs of cutting their faces, and wasn't repeated with this ranking."], "why_null": "Values of bare_ionisation_energy_eV, bare_electron_affinity_eV, interface_dipole_eV and other_endings that aren't known to be sound are left out."}, "run_times": ["structure search with the learned potential PET-MAD and D3 (228 atoms): 725 s on 16 vCPUs (Intel Xeon).", "r²SCAN+rVV10 potentials and edges of a bulk crystal in our DFT code, 2 runs (12 to 14 atoms): 7 to 10 s each on 16 vCPUs (AMD EPYC).", "HSE06 band edges of a bulk crystal in our DFT code, 2 runs (12 to 14 atoms): 13 to 14 s each on 16 vCPUs (AMD EPYC, Intel Xeon).", "r²SCAN+rVV10 relaxation of a slab in our DFT code, 7 runs (84 to 228 atoms): 188 to 1,374 s each on 16 vCPUs (Intel Xeon).", "r²SCAN+rVV10 single point of a slab in our DFT code, 7 runs (84 to 228 atoms): 56 to 299 s each on 16 vCPUs (AMD EPYC, Intel Xeon).", "r²SCAN+rVV10 single points of two or three slabs that differ in their far faces, for the ranking, in our DFT code, 2 runs (72 to 120 atoms): 104 to 225 s each on 16 vCPUs (Intel Xeon).", "HSE06 band edges of SrAu₂O₄, at listed points and over the zone, in our DFT code (14 atoms): 34 s on 16 vCPUs (Intel Xeon).", "HSE06 band edges of SiC, at listed points and over the zone, in our DFT code (12 atoms): 10 s on 16 vCPUs (AMD EPYC)."]}